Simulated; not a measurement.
{"formula": "Na2LiAlAs2", "space_group": "Cmce", "property": "Bader charges", "method": {"name": "r²SCAN, with Bader's analysis of the density", "program": "our DFT code", "known_error": "In our tests on over 100 crystals, our DFT code's and VASP's mean charges of an element differed by 0.01 e in the median, and by about 0.3 e at most, in perchlorates, where our DFT code's match a calculation with all the electrons."}, "notes": ["A Bader charge is not an oxidation state: in a salt it's usually smaller, and in an alloy it also counts how the atoms share the space.", "Our own script averages the atoms' charges, and gives any maximum of the density on a bond between two like atoms of a non-metal or metalloid to those atoms.", "The remaining notes are on the crystal's structure and ground state.", "The gap in r²SCAN is typically 20 to 30% too narrow, by our tests."], "caution": "The crystal's structure or ground state is in some doubt; see the notes after the results.", "structure": {"cell": {"a": 11.881, "b": 13.94, "c": 5.93}, "sites": [["Na", "8e", 0.25, 0.1796, 0.25], ["Na", "8f", 0, 0.1769, 0.7162], ["Li", "8d", 0.3806, 0, 0], ["Al", "8d", 0.1293, 0, 0], ["As", "8e", 0.25, 0.3957, 0.25], ["As", "8f", 0, 0.1066, 0.2164]], "relaxed_in": "r²SCAN", "starting_structure": "a guess, made by putting other elements into another crystal's structure, and relaxing or resizing it with learned potentials"}, "values": {"mean_charges_e": {"Na": 0.83, "Li": 0.86, "Al": 1.95, "As": -2.23}, "mean_basin_volumes_Å3": {"Na": 10.3, "Li": 3.5, "Al": 7.8, "As": 45.4}}, "ground_state": {"method": "r²SCAN", "program": "our DFT code", "energy_above_hull_meV_per_atom": 0, "magnetic_order": "none"}, "notes_on_the_results": {"notes": ["The remaining notes are on the crystal's structure and ground state.", "Learned potentials relaxed some other structures of this formula and put them higher, and DFT didn't calculate them, so one may still be lower."]}, "run_times": {"this_property": ["Our DFT code, r²SCAN single point with Bader charges (24 atoms, 80 k-points): 17 s on 16 vCPUs (Intel Xeon)."]}}